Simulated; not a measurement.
{"formula": "SrLa3VO8", "space_group": "Cmcm", "property": "elastic stiffness", "method": {"name": "r²SCAN, from the stresses under small strains with the atoms relaxed, at 0 K", "program": "dft", "known_error": "In our tests of r²SCAN on semiconductors and insulators without moments, the bulk modulus was typically 6% from the measured one (167 crystals), and the shear modulus 4%, mostly too high (57)."}, "notes": ["The remaining notes are on the crystal's structure and ground state.", "In our tests on thirteen oxides of pentavalent V, the gap in r²SCAN was from 13% narrower than the measured one to 30% wider, and more often wider."], "caution": "Some of these results are doubtful; see the notes after them.", "structure": {"cell": {"a": 5.924, "b": 18.389, "c": 7.742}, "sites": [["Sr", "4c", 0, 0.218, 0.25], ["La", "4c", 0, 0.0147, 0.25], ["La", "8f", 0, 0.3978, 0.5156], ["V", "4c", 0, 0.8038, 0.25], ["O", "8e", 0.2565, 0, 0], ["O", "8f", 0, 0.2499, 0.5714], ["O", "8g", 0.2446, 0.8557, 0.25], ["O", "8g", 0.25, 0.617, 0.25]], "relaxed_in": "r²SCAN", "starting_structure": "a guess, made by putting other elements into another crystal's structure, and relaxing or resizing it with learned potentials"}, "values": {"bulk_modulus_GPa": null, "shear_modulus_GPa": null, "young_modulus_GPa": null, "poisson_ratio": null, "elastically_stable": null, "elastic_constants_GPa": null, "density_g_per_cm3": 5.38}, "ground_state": {"method": "r²SCAN", "program": "dft", "energy_above_hull_meV_per_atom": 0, "magnetic_order": "none"}, "notes_on_the_results": {"notes": ["A strain of about 1% moves atoms by up to 0.30 Å, too far for the stresses to be taken as linear in it, so there are no reliable elastic constants. The crystal is very soft along that motion, or unstable. Atoms of the site O3, counting that element's sites in the structure's order, move furthest, one of them roughly along [210], under the strain ε₃ = +1%, ε₆ = −1.5% (x along a and y in the plane of a and b).", "A linear fit to the stresses all the same gives, in GPa, C₁₁ = 196, C₁₂ = 46.1, C₁₃ = 74.7, C₂₂ = 130, C₂₃ = 76.9, C₃₃ = 169, C₄₄ = 42.8, C₅₅ = 39.0, C₆₆ = −0.4 (atoms relaxed under strains of about 1%, x along a and y in the plane of a and b). By those the crystal would be mechanically unstable, but such a fit can't show that it is. These numbers may be far off, and don't count as results."]}, "run_times": {"this_property": ["r²SCAN relaxation in a fixed cell for the elastic constants, 6 runs (26 atoms, 48 k-points): from 31 s (6 steps) to 57 s (7 steps) on 16 vCPUs (Intel Xeon), summing to 4.1 min."]}}